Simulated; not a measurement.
{"series": "Wet etching by OH⁻, with 1 further water molecule: SiF₃ bound to SiH₃ through a bridge", "what_changes": "the bridge", "about": "These values are gathered from the members' own records, and the series may have further members that aren't given here. A pair of members is compared in the methods that have both. The methods disagree on it if two put it in opposite orders, each by more than any stated margin, and it's otherwise too close to tell if one is within that margin. Signs are counted likewise. A percentage is null where the mean size is within the margin. Agreement between methods doesn't show that they're right.", "quantities": [{"quantity": "the free-energy barrier at 25 °C, in kJ/mol, as the largest rise from the separate reactants, their complex or an intermediate", "methods_and_checks": ["Each cluster is a free molecule, whose name gives the bond that breaks after a dash, or as atoms 1 and 2 of its SMILES, and one step's rate isn't a film's etch rate. The functionals' values are def2-TZVPD single points by PySCF 2.15.1, in SMD water unless another continuum is named, on B3LYP-D4's structures, which a learned potential proposed, and with B3LYP-D4's vibrations. Any CCSD(T) is Psi4 1.11's DLPNO, with MP2's correction to the basis limit and ωB97M-V's solvation. The separate reactants are the cluster alone, and the etchant with its waters, each at 1 mol/L but for water, which is pure. Every method's barrier is along the path whose top is the lowest found by ωB97M-V, though it may start from a minimum beside that path, and every method's highest free energy is on that same path, which needn't be the lowest by the other methods. These calculations missed their check against measurements. ωB97M-V's barriers are 13 kJ/mol (17%) off on average for molecules in water, and order 49 of 53 clearly different pairs rightly, but its differences are about as far off as the measured ones are large. Against films' etch rates it's 27 kJ/mol (30%) off for Si, Ge and their compounds, and 44 (54%) too low for metals' oxides. It orders only 24 of 35 clear pairs of films rightly, and wrongly makes nitride faster than silica in dilute HF, and Ge slower than Si in H₂O₂.", "The continuum alone hydrates a small ion too weakly, so with few waters the separate reactants lie too high, by tens of kJ/mol where there are none, and the levels above them are too low. The barrier can still be much higher, with so little water to carry a proton or hydrate the group that leaves.", "Water's own path also runs in such a bath, so a barrier above water's doesn't mean that this etchant slows the step."], "members": [{"member": "SiF₃–OSiH₃", "note": "Associative.", "ωB97M-V": 86.1, "PBE0-D3(BJ)": 78.9, "r²SCAN-D4": 77.2, "LC-ωPBE-D3(BJ)": 89.8, "CCSD(T)": 84.3, "ωB97M-V in C-PCM": 84.7}, {"member": "SiF₃–NHSiH₃", "note": "Associative.", "ωB97M-V": 74.9, "PBE0-D3(BJ)": 63.4, "r²SCAN-D4": 59.6, "LC-ωPBE-D3(BJ)": 70.7, "CCSD(T)": 76.0, "ωB97M-V in C-PCM": 79.5}, {"member": "SiF₃–N(SiH₃)₂", "note": "Associative.", "ωB97M-V": 96.2, "PBE0-D3(BJ)": 86.2, "r²SCAN-D4": 80.8, "LC-ωPBE-D3(BJ)": 92.0, "CCSD(T)": 97.2, "ωB97M-V in C-PCM": 98.0}], "agreement": {"margin": 4.0, "all methods": {"on_each_member's_sign": {"agree": 3, "disagree": 0}, "on_each_pair's_order": {"agree": 2, "disagree": 0, "too_close_to_tell": 1}}, "PBE0-D3(BJ) against ωB97M-V": {"on_each_member's_sign": {"agree": 3, "disagree": 0}, "on_each_pair's_order": {"agree": 3, "disagree": 0}, "mean_difference": -9.57, "mean_absolute_difference_as_percent_of_the_mean_size": 11.2, "mean_absolute_difference_in_changes_between_members_as_percent_of_their_mean_size": 20.2}, "r²SCAN-D4 against ωB97M-V": {"on_each_member's_sign": {"agree": 3, "disagree": 0}, "on_each_pair's_order": {"agree": 2, "disagree": 0, "too_close_to_tell": 1}, "mean_difference": -13.2, "mean_absolute_difference_as_percent_of_the_mean_size": 15.4, "mean_absolute_difference_in_changes_between_members_as_percent_of_their_mean_size": 30.5}, "LC-ωPBE-D3(BJ) against ωB97M-V": {"on_each_member's_sign": {"agree": 3, "disagree": 0}, "on_each_pair's_order": {"agree": 2, "disagree": 0, "too_close_to_tell": 1}, "mean_difference": -1.57, "mean_absolute_difference_as_percent_of_the_mean_size": 4.7, "mean_absolute_difference_in_changes_between_members_as_percent_of_their_mean_size": 37.1}, "CCSD(T) against ωB97M-V": {"on_each_member's_sign": {"agree": 3, "disagree": 0}, "on_each_pair's_order": {"agree": 3, "disagree": 0}, "mean_difference": 0.1, "mean_absolute_difference_as_percent_of_the_mean_size": 1.5, "mean_absolute_difference_in_changes_between_members_as_percent_of_their_mean_size": 13.6}, "ωB97M-V in C-PCM against ωB97M-V": {"on_each_member's_sign": {"agree": 3, "disagree": 0}, "on_each_pair's_order": {"agree": 3, "disagree": 0}, "mean_difference": 1.67, "mean_absolute_difference_as_percent_of_the_mean_size": 3.0, "mean_absolute_difference_in_changes_between_members_as_percent_of_their_mean_size": 28.2}}}, {"quantity": "the path's highest free energy above the separate reactants at 25 °C, in kJ/mol", "methods_and_checks": ["Each cluster is a free molecule, whose name gives the bond that breaks after a dash, or as atoms 1 and 2 of its SMILES, and one step's rate isn't a film's etch rate. The functionals' values are def2-TZVPD single points by PySCF 2.15.1, in SMD water unless another continuum is named, on B3LYP-D4's structures, which a learned potential proposed, and with B3LYP-D4's vibrations. Any CCSD(T) is Psi4 1.11's DLPNO, with MP2's correction to the basis limit and ωB97M-V's solvation. The separate reactants are the cluster alone, and the etchant with its waters, each at 1 mol/L but for water, which is pure. Every method's barrier is along the path whose top is the lowest found by ωB97M-V, though it may start from a minimum beside that path, and every method's highest free energy is on that same path, which needn't be the lowest by the other methods. These calculations missed their check against measurements. ωB97M-V's barriers are 13 kJ/mol (17%) off on average for molecules in water, and order 49 of 53 clearly different pairs rightly, but its differences are about as far off as the measured ones are large. Against films' etch rates it's 27 kJ/mol (30%) off for Si, Ge and their compounds, and 44 (54%) too low for metals' oxides. It orders only 24 of 35 clear pairs of films rightly, and wrongly makes nitride faster than silica in dilute HF, and Ge slower than Si in H₂O₂.", "The continuum alone hydrates a small ion too weakly, so with few waters the separate reactants lie too high, by tens of kJ/mol where there are none, and the levels above them are too low. The barrier can still be much higher, with so little water to carry a proton or hydrate the group that leaves.", "Water's own path also runs in such a bath, so a barrier above water's doesn't mean that this etchant slows the step."], "members": [{"member": "SiF₃–OSiH₃", "ωB97M-V": 28.4, "PBE0-D3(BJ)": 30.8, "r²SCAN-D4": 26.5, "LC-ωPBE-D3(BJ)": 31.6, "CCSD(T)": 30.5, "ωB97M-V in C-PCM": 31.7}, {"member": "SiF₃–NHSiH₃", "ωB97M-V": 16.7, "PBE0-D3(BJ)": 16.0, "r²SCAN-D4": 9.5, "LC-ωPBE-D3(BJ)": 21.6, "CCSD(T)": 19.7, "ωB97M-V in C-PCM": 5.0}, {"member": "SiF₃–N(SiH₃)₂", "ωB97M-V": 28.4, "PBE0-D3(BJ)": 32.3, "r²SCAN-D4": 26.6, "LC-ωPBE-D3(BJ)": 31.8, "CCSD(T)": 32.2, "ωB97M-V in C-PCM": 34.1}], "agreement": {"margin": 4.0, "all methods": {"on_each_member's_sign": {"agree": 3, "disagree": 0}, "on_each_pair's_order": {"agree": 2, "disagree": 0, "too_close_to_tell": 1}}, "PBE0-D3(BJ) against ωB97M-V": {"on_each_member's_sign": {"agree": 3, "disagree": 0}, "on_each_pair's_order": {"agree": 2, "disagree": 0, "too_close_to_tell": 1}, "mean_difference": 1.87, "mean_absolute_difference_as_percent_of_the_mean_size": 9.5, "mean_absolute_difference_in_changes_between_members_as_percent_of_their_mean_size": 39.3}, "r²SCAN-D4 against ωB97M-V": {"on_each_member's_sign": {"agree": 3, "disagree": 0}, "on_each_pair's_order": {"agree": 2, "disagree": 0, "too_close_to_tell": 1}, "mean_difference": -3.63, "mean_absolute_difference_as_percent_of_the_mean_size": 14.8, "mean_absolute_difference_in_changes_between_members_as_percent_of_their_mean_size": 46.2}, "LC-ωPBE-D3(BJ) against ωB97M-V": {"on_each_member's_sign": {"agree": 3, "disagree": 0}, "on_each_pair's_order": {"agree": 2, "disagree": 0, "too_close_to_tell": 1}, "mean_difference": 3.83, "mean_absolute_difference_as_percent_of_the_mean_size": 15.6, "mean_absolute_difference_in_changes_between_members_as_percent_of_their_mean_size": 14.5}, "CCSD(T) against ωB97M-V": {"on_each_member's_sign": {"agree": 3, "disagree": 0}, "on_each_pair's_order": {"agree": 2, "disagree": 0, "too_close_to_tell": 1}, "mean_difference": 2.97, "mean_absolute_difference_as_percent_of_the_mean_size": 12.1, "mean_absolute_difference_in_changes_between_members_as_percent_of_their_mean_size": 14.5}, "ωB97M-V in C-PCM against ωB97M-V": {"on_each_member's_sign": {"agree": 3, "disagree": 0}, "on_each_pair's_order": {"agree": 2, "disagree": 0, "too_close_to_tell": 1}, "mean_difference": -0.9, "mean_absolute_difference_as_percent_of_the_mean_size": 28.2, "mean_absolute_difference_in_changes_between_members_as_percent_of_their_mean_size": 148.7}}}]}